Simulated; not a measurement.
{"formula": "Ca2NbN3", "space_group": "Cmce", "property": "lattice thermal conductivity", "of": {"temperature_K": 300}, "method": {"name": "harmonic phonons by finite displacements in r²SCAN", "program": "Our DFT code for the forces and phonopy 4.13 for the interpolation, with our own scripts for the force constants and sums", "known_error": "In our tests of r²SCAN, 11 of 136 crystals with a measured structure had an imaginary mode, and in 7 crystals whose lowest mode was at 20i to 73i cm⁻¹, VASP's lay within 9 cm⁻¹ of it."}, "notes": ["Wavevectors q are in the reciprocal axes of the conventional cell. After ≡ comes the shortest equivalent one.", "The remaining notes are on the crystal's structure and ground state.", "The gap in r²SCAN is typically 20 to 30% too narrow, by our tests."], "caution": "Some of these results are doubtful; see the notes after them.", "values": {"conductivity_W_per_m_K": null}, "structure": {"cell": {"a": 5.791, "b": 11.081, "c": 11.605}, "sites": [["Ca", "8f", 0, 0.0357, 0.1482], ["Ca", "8f", 0, 0.1272, 0.5797], ["Nb", "8f", 0, 0.2532, 0.3418], ["N", "8e", 0.25, 0.3243, 0.25], ["N", "8f", 0, 0.0804, 0.3628], ["N", "8f", 0, 0.1586, 0.9807]], "relaxed_in": "r²SCAN", "starting_structure": "a guess, made by putting other elements into a known structure and scaling its cell"}, "ground_state": {"method": "r²SCAN", "program": "our DFT code", "energy_above_hull_meV_per_atom": 108, "magnetic_order": "none"}, "notes_on_the_results": {"notes": ["No conductivity was calculated, since the Boltzmann equation needs every phonon to be real.", "There are imaginary modes at 4 of the 6 wavevectors that were calculated. The lowest calculated mode is 109i cm⁻¹ at the zone-boundary point q = (1, 0, 0) ≡ (0, 1, 0). It has 49% of its kinetic energy on N and 47% on Ca, and moves the atoms mostly along a. N moves furthest. So the crystal would distort at 0 K, unless zero-point motion prevents it. Heat can make such a structure stable, which harmonic phonons can't show.", "The remaining notes are on the crystal's structure and ground state.", "The crystal's relaxation moved far from the starting structure.", "The crystal lies 108 meV per atom above another structure of this formula, one from our own calculations in space group Cc."]}, "run_times": {"this_property": ["Our DFT code, r²SCAN single point, 97 runs: from 7 s (24 atoms, 64 k-points) to 75 s (48 atoms, 32 k-points) on 16 vCPUs, summing to 52 min.", "Our DFT code, r²SCAN DFPT permittivity and Born charges with their ground state (24 atoms, 48 k-points, further k-points of its own for the field's response): 48 s on 16 vCPUs (Intel Xeon).", "phonopy, phonon spectrum and thermal properties from given force constants (24 atoms): 17 s on 4 vCPUs (Intel Xeon).", "phonopy, phonon density of states from given force constants (24 atoms): 6 s on 4 vCPUs (Intel Xeon).", "Together these used 14 vCPU-hours."]}}